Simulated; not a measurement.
{"formula": "Cs2Sc7CCl18", "space_group": "R-3", "property": "band gap", "method": {"name": "HSE06, without phonons or spin–orbit coupling", "program": "The DFT code, with its own PAW data", "known_error": "We have no test on such magnets, and in our tests on 44 magnetic insulators of 3d metals HSE06 missed the measured gap by 0.7 eV on average."}, "notes": ["The remaining notes are on the crystal's structure and ground state.", "Without a U, r²SCAN+rVV10 can turn an insulating oxide or halide with moments into a metal.", "r²SCAN+rVV10 can give a metal moments that are too large, or that the real one lacks, and can choose the wrong order."], "caution": "The crystal's structure or ground state is in some doubt; see the notes after the results.", "structure": {"cell": {"a": 9.481, "c": 26.078}, "sites": [["Cs", "6c", 0, 0, 0.277], ["Sc", "3a", 0, 0, 0], ["Sc", "18f", 0.0547, 0.2277, 0.5517], ["C", "3b", 0, 0, 0.5], ["Cl", "18f", 0.0324, 0.2304, 0.9447], ["Cl", "18f", 0.0439, 0.2463, 0.1679], ["Cl", "18f", 0.0553, 0.2358, 0.3897]], "relaxed_in": "r²SCAN+rVV10", "starting_structure": "a guess, made by putting other elements into another crystal's structure, and relaxing or resizing it with learned potentials"}, "values": {"band_gap_eV": 0.49, "gap_type": null, "least_direct_gap_eV": null, "sizes_of_the_largest_moments_within_atomic_spheres_μB": {"Sc": 0.14}}, "ground_state": {"method": "r²SCAN+rVV10", "program": "dft", "energy_above_hull_meV_per_atom": 0, "band_gap_eV": 0.0, "magnetic_order": "ferromagnetic", "kind_of_order_is_decided_in_this_method": false}, "notes_on_the_results": {"notes": ["By itself the majority spin has a gap of 0.49 eV, and the minority spin one of 3.57.", "The band edges were sought over the whole zone, but the least direct gap wasn't.", "HSE06's state is the lowest that the DFT code found in a search among other orbitals, spin states and valences, in the ground state's cell and magnetic order.", "It lies 4.5 meV per atom below the state that HSE06 reaches without a search, which has no gap.", "Its electrons have less symmetry than the structure, which wasn't relaxed in that state.", "A distortion would probably widen the gap.", "The search can miss a lower state, and doesn't try orders of the charges or orbitals that need a larger cell.", "The gap is from a k-mesh of 25 points, and changes by under 1% on one of 98.", "The remaining notes are on the crystal's structure and ground state.", "The magnetic order is undecided, since a rougher run with opposed spins, which are slight within the atomic spheres, ended near or below parallel spins and wasn't followed up.", "The ground state's Fermi level lies less than 0.1 eV above a gap of about 2.6 eV, with 1 electron between them for every 28 atoms. A functional without exact exchange, or a high symmetry, can spread out a carrier that the real crystal traps."]}, "run_times": {"this_property": ["HSE06 single point (28 atoms, 25 k-points, spin-polarised): 60 s on 16 vCPUs (Intel Xeon).", "HSE06 search for a lower state of the electrons (28 atoms, 25 k-points, spin-polarised): 32 min on 16 vCPUs (Intel Xeon).", "HSE06 single point with a search for the band edges (28 atoms, 25 k-points, spin-polarised): 2.7 min on 16 vCPUs (Intel Xeon).", "HSE06 single point with a search for the band edges, on a denser k-mesh (28 atoms, 98 k-points, spin-polarised): 5.3 min on 16 vCPUs (Intel Xeon).", "Together these used 11 vCPU-hours."]}}